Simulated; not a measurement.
{"property": "how strain changes a point defect's energies", "host": "bixbyite Y2O3", "formula": "Y2O3", "defect": "Al on a site of Y paired with a vacancy of O", "symbol": "Al_Y–v_O", "method": "Plane-wave PAW DFT, in a supercell of 160 sites with one k-point away from Γ, Gaussian smearing of 0.01 eV and no symmetry, at 0 K and without vibrations, dispersion or spin–orbit coupling. Each charge starts from its own lowest site, structure and spin, which a search of many sites, rebonded shapes and random moves had found in r²SCAN and HSE06, without strain and with an older build. HSE06 relaxed the atoms to 0.005 eV/Å without strain, and to 0.01 at each strain of the series. DD-r²SCAN and r²SCAN each moved the atoms again, without strain. Each method has its own lattice and elastic constants, and its cutoff's middle is 510 eV in HSE06, 570 eV in DD-r²SCAN and 570 eV in r²SCAN. DD-r²SCAN is a dielectric-dependent global hybrid on r²SCAN, whose 26.7% of exact exchange is the inverse of r²SCAN's optical permittivity. Each relaxed cell was searched for lower electronic states, with an open shell's net spin held. A strained one starts from the unstrained structure and magnetic order, so another form may come lower under strain. Dipoles come from the stress less the perfect supercell's, averaged over the defect's own symmetry. Charged formation energies have Kumagai and Oba's correction, with r²SCAN's static permittivity and its slope in the strain. Their dipoles take the band edge's own slope, in place of the program's estimated offset.", "known_error": "Against measurements, and as a share of their mean size, HSE06 missed the volumes of 12 dopants in Si, Ge, GaAs and diamond by 20% on average, the pressure shifts of 16 levels in Si, Ge, GaAs and InP by 19%, and the traceless dipoles of 6 defects in Si and diamond by 26%, with every clear sign right. Most of those levels' shifts are largely the band's own. No other host was checked, and so no oxide or nitride.", "definitions": "Strain and stress are positive in tension. The conventional cell's a lies along x and its b in the plane of x and y, and tensors are listed as xx, yy, zz, yz, xz and xy. The elastic dipole is minus the formation energy's slope in the strain, with the atoms' chemical potentials fixed. The relaxation volume is that energy's slope in the pressure, where 1 Å³ is 6.24 meV/GPa. It's the crystal's change of volume at a fixed number of sites. An atom's listed neighbours are only its nearest, and may leave out bonds that are over about a tenth longer. So these volumes and the series leave out the new site that a vacancy's atom may take elsewhere, which its formation volume and enthalpy would include. A charged defect's values depend on where its electrons go, and have the Fermi level tied to the valence band's top unless they name the conduction band. Where a strain splits either edge, dipoles and slopes take its mean, while the series takes the highest valence state and the lowest conduction one. Under biaxial strain the crystal is a film on the named plane with a free face, and under uniaxial stress a bar along the named direction with free sides, both by linear elasticity. Slopes are for the printed orientation under each equivalent plane or direction. The series takes at each sign the one that lowers the energy most, as if the defect could turn. Each charge is oriented and turned by itself, so the difference of two charges' printed slopes needn't be a level's. The values hold only for the printed form and its copies under the host's symmetry. Any form on an unlike site or along an unlike bond wasn't strained, though it can lie close in energy and have slopes of the other sign.", "notes": ["By the search it can also take the charge -2 and -1, at which it wasn't strained.", "All the methods share a supercell and k-point that needn't have the host's symmetry. Where an unpaired electron has nearly equal orbitals to choose from, that can pick one or turn the dipole.", "In HSE06 a first series tipped the charge +2 into a form that is 0.02 eV lower even without strain, and all its values are for that form."], "host_crystal": {"space_group": "Ia-3", "a_b_c_Å": {"HSE06": [10.587, 10.587, 10.587], "DD-r²SCAN": [10.566, 10.566, 10.566], "r²SCAN": [10.609, 10.609, 10.609]}, "volume_per_atom_Å3": {"HSE06": 14.83, "DD-r²SCAN": 14.75, "r²SCAN": 14.93}, "bulk_modulus_GPa": {"HSE06": 149, "DD-r²SCAN": 156, "r²SCAN": 149}, "elastic_constants_in_HSE06_GPa": {"C11": 226, "C12": 110, "C44": 76}, "band_gap_eV": {"HSE06": 5.69, "DD-r²SCAN": 6.87, "r²SCAN": 4.67}, "gap_under_pressure_meV_per_GPa": {"HSE06": 28.9, "DD-r²SCAN": 29.2, "r²SCAN": 27.2}, "dipole_to_add_per_unit_charge_for_the_conduction_band_in_HSE06_eV": [4.3, 4.3, 4.3, 0.0, 0.0, 0.0]}, "states": [{"charge": 2, "net_spin_μB": 0, "structure_in_HSE06": {"point_group_within_0.1_Å": "1", "in_words": "One Al has 5 O at 1.87 to 2.01 Å, and lies 0.39 Å from a site of Y, which in the perfect crystal has 6 neighbours at a mean 2.28 Å. A site of O, which in the perfect crystal has 4 neighbours at a mean 2.28 Å, is empty, with 3 Y at 2.42 to 2.54 Å and 1 Al at 2.63 Å from its middle. The host's other largest moves are O by 0.52 Å and O by 0.52 Å.", "nearest_atoms_Å": ["Al -0.96 0.67 -0.60", "O 0.71 1.31 -1.17", "O -1.94 1.70 -1.81", "O -1.49 -0.59 0.82", "O -1.40 2.03 0.80", "O -1.36 -0.91 -1.77", "Y -0.37 -2.22 1.91", "Y 2.46 -2.31 -0.53", "Y 2.49 0.22 2.40"]}, "Bader_charges_and_volumes_in_HSE06": "Al +2.55 e and 4.0 Å³; the perfect host's O -1.49 e and 16.2 Å³; the perfect host's Y +2.23 e and 12.8 Å³", "elastic_dipole_eV": {"HSE06": [-10.8, -11.2, -11.3, 3.8, 3.1, -3.2], "DD-r²SCAN": [-11.8, -12.1, -12.3, 3.8, 3.2, -3.2], "r²SCAN": [-11.1, -11.3, -11.5, 3.7, 3.0, -3.0]}, "relaxation_volume_Å3": {"HSE06": -11.9, "DD-r²SCAN": -12.4, "r²SCAN": -12.2}, "relaxation_volume_with_the_Fermi_level_at_the_conduction_band_Å3": {"HSE06": -2.7, "DD-r²SCAN": -3.1, "r²SCAN": -3.5}, "slopes_of_the_formation_energy": {"meV_per_%_of_biaxial_strain": {"(0 0 1)": {"HSE06": 109, "DD-r²SCAN": 116, "r²SCAN": 108}, "(0 1 0)": {"HSE06": 111, "DD-r²SCAN": 120, "r²SCAN": 112}, "(1 0 0)": {"HSE06": 120, "DD-r²SCAN": 127, "r²SCAN": 117}}, "meV_per_%_of_strain_under_uniaxial_stress": {"[1 1 0], [1 0 -1]": {"HSE06": 82, "DD-r²SCAN": 86, "r²SCAN": 80}, "[1 -1 0]": {"HSE06": 5, "DD-r²SCAN": 9, "r²SCAN": 8}, "[1 0 1]": {"HSE06": 7, "DD-r²SCAN": 11, "r²SCAN": 9}, "[0 1 -1]": {"HSE06": 94, "DD-r²SCAN": 97, "r²SCAN": 91}, "[0 1 1]": {"HSE06": 3, "DD-r²SCAN": 6, "r²SCAN": 3}}}}, {"charge": 1, "net_spin_μB": 1, "structure_in_HSE06": {"point_group_within_0.04_Å": "1", "in_words": "One Al has 4 O at 1.83 to 1.88 Å, and lies 0.26 Å from a site of Y, which in the perfect crystal has 6 neighbours at a mean 2.28 Å. A site of O, which in the perfect crystal has 4 neighbours at a mean 2.28 Å, is empty, with 3 Y at 2.24 to 2.35 Å and 1 Al at 2.49 Å from its middle. The host's other largest moves are O by 0.54 Å and O by 0.49 Å. The largest moments, in μB, are 0.25 on Y, 0.22 on Y and 0.20 on Y.", "nearest_atoms_Å": ["Al 0.76 0.64 -0.75", "O 1.96 1.66 -1.69", "O 1.91 -0.43 0.24", "O -0.12 1.77 0.44", "O -0.14 -0.65 -1.79", "Y -1.81 0.97 1.91", "Y -1.81 -2.02 -0.79", "Y 0.91 -2.06 1.59"]}, "elastic_dipole_eV": {"HSE06": [-13.6, -13.1, -12.4, -1.9, 1.7, -0.3], "DD-r²SCAN": [-14.7, -14.2, -13.5, -2.2, 1.7, -0.1], "r²SCAN": [-13.8, -13.4, -12.7, -2.2, 1.7, -0.1]}, "relaxation_volume_Å3": {"HSE06": -14.0, "DD-r²SCAN": -14.5, "r²SCAN": -14.3}, "relaxation_volume_with_the_Fermi_level_at_the_conduction_band_Å3": {"HSE06": -9.4, "DD-r²SCAN": -9.8, "r²SCAN": -10.0}, "slopes_of_the_formation_energy": {"meV_per_%_of_biaxial_strain": {"(0 0 1)": {"HSE06": 145, "DD-r²SCAN": 154, "r²SCAN": 144}, "(0 1 0)": {"HSE06": 132, "DD-r²SCAN": 140, "r²SCAN": 131}, "(1 0 0)": {"HSE06": 122, "DD-r²SCAN": 130, "r²SCAN": 122}}, "meV_per_%_of_strain_under_uniaxial_stress": {"[1 1 0]": {"HSE06": 62, "DD-r²SCAN": 63, "r²SCAN": 60}, "[1 -1 0]": {"HSE06": 54, "DD-r²SCAN": 61, "r²SCAN": 56}, "[1 0 -1]": {"HSE06": 74, "DD-r²SCAN": 77, "r²SCAN": 73}, "[1 0 1]": {"HSE06": 32, "DD-r²SCAN": 37, "r²SCAN": 32}, "[0 1 -1]": {"HSE06": 26, "DD-r²SCAN": 26, "r²SCAN": 23}, "[0 1 1]": {"HSE06": 72, "DD-r²SCAN": 79, "r²SCAN": 75}}}}, {"charge": 0, "net_spin_μB": 0, "structure_in_HSE06": {"point_group_within_0.1_Å": "1", "in_words": "One Al has 3 O at 1.85 to 1.89 Å, and lies 0.33 Å from a site of Y, which in the perfect crystal has 6 neighbours at a mean 2.28 Å. A site of O, which in the perfect crystal has 4 neighbours at a mean 2.28 Å, is empty, with 3 Y at 2.30 to 2.36 Å and 1 Al at 2.48 Å from its middle. The host's other largest moves are O by 0.43 Å, O by 0.33 Å and O by 0.31 Å.", "nearest_atoms_Å": ["Al 0.56 0.84 0.72", "O 1.74 1.88 -0.26", "O 1.73 -0.22 1.67", "O -0.32 2.07 1.84", "Y 0.64 -1.90 -2.36", "Y -2.07 -1.87 0.74", "Y -2.05 0.50 -1.98", "O -1.16 2.21 -1.03", "O -1.18 -0.70 2.34"]}, "Bader_charges_and_volumes_in_HSE06": "Al +1.44 e and 17.8 Å³", "elastic_dipole_eV": {"HSE06": [-9.5, -6.7, -6.6, -0.6, 0.3, 1.5], "DD-r²SCAN": [-10.1, -7.2, -7.0, -0.5, 0.3, 1.6], "r²SCAN": [-9.5, -6.7, -6.7, -0.5, 0.3, 1.6]}, "relaxation_volume_Å3": {"HSE06": -8.2, "DD-r²SCAN": -8.3, "r²SCAN": -8.2}, "slopes_of_the_formation_energy": {"meV_per_%_of_biaxial_strain": {"(0 0 1)": {"HSE06": 98, "DD-r²SCAN": 103, "r²SCAN": 95}, "(0 1 0)": {"HSE06": 95, "DD-r²SCAN": 100, "r²SCAN": 95}, "(1 0 0)": {"HSE06": 40, "DD-r²SCAN": 42, "r²SCAN": 38}}, "meV_per_%_of_strain_under_uniaxial_stress": {"[1 1 0]": {"HSE06": 21, "DD-r²SCAN": 23, "r²SCAN": 20}, "[1 -1 0]": {"HSE06": 57, "DD-r²SCAN": 61, "r²SCAN": 57}, "[1 0 -1]": {"HSE06": 42, "DD-r²SCAN": 44, "r²SCAN": 42}, "[1 0 1]": {"HSE06": 35, "DD-r²SCAN": 37, "r²SCAN": 34}, "[0 1 -1]": {"HSE06": 9, "DD-r²SCAN": 11, "r²SCAN": 10}, "[0 1 1]": {"HSE06": 23, "DD-r²SCAN": 23, "r²SCAN": 21}}}}], "levels": [{"transition": "(+2/+1)", "notes": ["These charges' lowest forms are different centres, on unlike sites, along unlike axes or with their parts exchanged. So this level and its shifts hold only if the defect can move from one to the other."], "above_the_valence_band_eV": {"HSE06": 3.53, "DD-r²SCAN": 4.14, "r²SCAN": 2.7}, "growth_of_its_distance_from_the_valence_band_meV_per_GPa": {"HSE06": -13, "DD-r²SCAN": -13, "r²SCAN": -13}, "growth_of_its_distance_from_the_conduction_band_meV_per_GPa": {"HSE06": 42, "DD-r²SCAN": 42, "r²SCAN": 41}}, {"transition": "(+1/0)", "notes": ["These charges' lowest forms are different centres, on unlike sites, along unlike axes or with their parts exchanged. So this level and its shifts hold only if the defect can move from one to the other."], "above_the_valence_band_eV": {"HSE06": 4.47, "DD-r²SCAN": 5.34, "r²SCAN": 3.78}, "growth_of_its_distance_from_the_valence_band_meV_per_GPa": {"HSE06": 37, "DD-r²SCAN": 39, "r²SCAN": 38}, "growth_of_its_distance_from_the_conduction_band_meV_per_GPa": {"HSE06": -8, "DD-r²SCAN": -9, "r²SCAN": -11}}], "agreement_of_the_methods": "Each of the defect's volumes and slopes has 3 methods. Of the 34 that aren't close to zero, they agree on every sign, and their range is a median 6% of the largest size. They agree on the order of the charges' volumes.", "series_in_HSE06": {"hydrostatic_pressure": {"volume_change_%": [-1.5, 0.0, 1.5], "pressure_GPa": [2.31, 0.0, -2.16], "band_gap_eV": [5.75, 5.685, 5.621], "charge_+2": {"change_in_formation_energy_meV": [-174, 0, 157], "the_same_at_the_conduction_band_meV": [-45, 0, 29], "mean_distance_from_Al_to_its_5_nearest_O_Å": [1.933, 1.943, 1.953], "mean_distance_from_an_empty_site_of_O_to_its_neighbours_Å": [2.499, 2.518, 2.537]}, "charge_+1": {"change_in_formation_energy_meV": [-205, 0, 185], "the_same_at_the_conduction_band_meV": [-141, 0, 120], "mean_distance_from_Al_to_its_4_nearest_O_Å": [1.856, 1.859, 1.864], "mean_distance_from_an_empty_site_of_O_to_its_neighbours_Å": [2.333, 2.35, 2.366]}, "charge_0": {"change_in_formation_energy_meV": [-123, 0, 105], "mean_distance_from_Al_to_its_3_nearest_O_Å": [1.861, 1.861, 1.862], "mean_distance_from_an_empty_site_of_O_to_its_neighbours_Å": [2.345, 2.37, 2.395]}, "(+2/+1)_between_different_centres_above_the_valence_band_eV": [3.5, 3.531, 3.559], "(+1/0)_between_different_centres_above_the_valence_band_eV": [4.556, 4.474, 4.394]}, "biaxial_strain_on_(0 0 1)_unless_another_is_named": {"strain_%": [-2.0, -1.0, 0.0, 1.0, 2.0], "stress_GPa": [-4.82, -2.34, 0.0, 2.22, 4.31], "volume_change_per_unit_strain": 1.02, "band_gap_eV": [5.732, 5.714, 5.685, 5.617, 5.537], "rise_of_the_valence_top_beyond_its_mean_slope_meV": [33, 13, 0, 23, 56], "charge_+2": {"plane": ["(1 0 0)", "(1 0 0)", null, "(0 0 1)", "(0 0 1)"], "change_in_formation_energy_meV": [-220, -104, 0, 143, 287], "the_same_at_the_conduction_band_meV": [-127, -47, 0, 6, -10], "mean_distance_from_Al_to_its_5_nearest_O_Å": [1.927, 1.935, 1.943, 1.949, 1.956], "mean_distance_from_an_empty_site_of_O_to_its_neighbours_Å": [2.504, 2.511, 2.518, 2.534, 2.55]}, "charge_+1": {"plane": ["(0 0 1)", "(0 0 1)", null, "(1 0 0)", "(1 0 0)"], "change_in_formation_energy_meV": [-300, -142, 0, 134, 258], "the_same_at_the_conduction_band_meV": [-254, -113, 0, 65, 110], "mean_distance_from_Al_to_its_4_nearest_O_Å": [1.853, 1.856, 1.859, 1.861, 1.863], "mean_distance_from_an_empty_site_of_O_to_its_neighbours_Å": [2.321, 2.335, 2.35, 2.362, 2.376]}, "charge_0": {"plane": ["(0 0 1)", "(0 0 1)", null, "(1 0 0)", "(1 0 0)"], "change_in_formation_energy_meV": [-235, -108, 0, 30, 40], "mean_distance_from_Al_to_its_3_nearest_O_Å": [1.858, 1.86, 1.861, 1.861, 1.86], "mean_distance_from_an_empty_site_of_O_to_its_neighbours_Å": [2.345, 2.357, 2.37, 2.391, 2.412]}, "(+2/+1)_between_different_centres_above_the_valence_band_eV": [3.451, 3.493, 3.531, 3.522, 3.502], "(+1/0)_between_different_centres_above_the_valence_band_eV": [4.539, 4.508, 4.474, 4.37, 4.256]}, "uniaxial_stress_along_[1 1 0]_unless_another_is_named": {"strain_%": [-1.0, 0.0, 1.0], "stress_GPa": [-1.86, 0.0, 1.8], "volume_change_per_unit_strain": 0.41, "band_gap_eV": [5.696, 5.685, 5.658], "rise_of_the_valence_top_beyond_its_mean_slope_meV": [5, 0, 8], "charge_+2": {"direction": ["[0 1 -1]", null, "[0 1 1]"], "change_in_formation_energy_meV": [-88, 0, 14], "the_same_at_the_conduction_band_meV": [-66, 0, -41], "mean_distance_from_Al_to_its_5_nearest_O_Å": [1.942, 1.943, 1.948], "mean_distance_from_an_empty_site_of_O_to_its_neighbours_Å": [2.512, 2.518, 2.518]}, "charge_+1": {"direction": ["[1 0 -1]", null, "[0 1 -1]"], "change_in_formation_energy_meV": [-71, 0, 32], "the_same_at_the_conduction_band_meV": [-61, 0, 4], "mean_distance_from_Al_to_its_4_nearest_O_Å": [1.856, 1.859, 1.86], "mean_distance_from_an_empty_site_of_O_to_its_neighbours_Å": [2.345, 2.35, 2.351]}, "charge_0": {"direction": ["[1 -1 0]", null, "[0 1 -1]"], "change_in_formation_energy_meV": [-61, 0, 6], "mean_distance_from_Al_to_its_3_nearest_O_Å": [1.859, 1.861, 1.864], "mean_distance_from_an_empty_site_of_O_to_its_neighbours_Å": [2.368, 2.37, 2.374]}, "(+2/+1)_between_different_centres_above_the_valence_band_eV": [3.547, 3.531, 3.549], "(+1/0)_between_different_centres_above_the_valence_band_eV": [4.484, 4.474, 4.448]}}, "run_times": ["HSE06 relaxation and search for lower states of the perfect supercell, in the DFT code (160 atoms): 39 s on one H200.", "HSE06 relaxation and search for lower states, in the DFT code, 4 runs (159 atoms): 38 to 50 s each on one H100.", "HSE06 relaxations and searches for lower states under strain of the perfect supercell, in the DFT code, 5 runs (160 atoms): 62 to 134 s each on one H200.", "HSE06 relaxations and searches for lower states under strain of the perfect supercell, in the DFT code, 2 runs (160 atoms): 72 to 76 s each on one H100.", "HSE06 relaxations and searches for lower states under strain, in the DFT code, 4 runs (159 atoms): 257 to 343 s each on one H100.", "DD-r²SCAN relaxation and search for lower states of the perfect supercell, in the DFT code (160 atoms): 51 s on one H200.", "DD-r²SCAN relaxation and search for lower states, in the DFT code, 3 runs (159 atoms): 58 to 68 s each on one H100.", "r²SCAN relaxation and search for lower states of the perfect supercell, in the DFT code (160 atoms): 117 s on 16 vCPUs (AMD EPYC).", "r²SCAN relaxation and search for lower states, in the DFT code, 3 runs (159 atoms): 254 to 688 s each on 16 vCPUs (AMD EPYC, AMD EPYC 9755)."]}